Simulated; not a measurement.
{"formula": "La3Mn2Si2N3", "space_group": "I4/mmm", "property": "magnetocrystalline anisotropy and orbital moments", "method": {"name": "r²SCAN with spin–orbit coupling, in the projected form, by second variation, summed by tetrahedra", "program": "dft", "known_error": "On 20 ferromagnetic metals in our tests, given their measured structures and orders, it had the measured easy direction for 16 and the anisotropy constant within a factor of two for 10, but another order can reverse its sign. r²SCAN has no unique form for spins that can tilt. On 60 random magnets with small cells, in the DFT code but with smearing, older PAW data and coarser k-meshes, the spin–orbit part in its multicollinear form, which we trust less, differed from the projected form's by a median of 21%, and had the other sign for 6. In the projected form, second variation came within 10% of self-consistent runs for 56 of the 58 of those that had both."}, "notes": ["In the calculated order, spins are opposed in half of the Mn–Mn pairs at 2.71 Å and in half at 3.83 Å. The real crystal's pattern can be another.", "The anisotropy is for 0 K, and includes the dipolar energy. We haven't tested the orbital moments against measurements.", "An element's sites are numbered as they come in the structure.", "The remaining notes are on the crystal's structure and ground state.", "r²SCAN can give a metal moments that are too large, or that the real one lacks, and can choose the wrong order."], "caution": "The crystal's structure or ground state is in some doubt; see the notes after the results.", "values": {"anisotropy_constant_MJ_per_m3": 0.078, "anisotropy_energy_meV_per_magnetic_atom": 0.041, "easy_axis": "a", "hard_axis": "[0 1 −0.18]", "direction_is_clear_of_the_k_point_error": true, "orbital_moments_μB": {"spins along a": {"La2": -0.002, "Mn": 0.018}, "spins along [0 1 0.16]": {"La2": -0.003, "Mn": 0.018}}}, "structure": {"cell": {"a": 3.826, "c": 22.809}, "sites": [["La", "2a", 0, 0, 0], ["La", "4e", 0, 0, 0.3844], ["Mn", "4d", 0, 0.5, 0.25], ["Si", "4e", 0, 0, 0.1857], ["N", "2b", 0, 0, 0.5], ["N", "4e", 0, 0, 0.1084]], "relaxed_in": "r²SCAN", "starting_structure": "a guess, made by putting other elements into another crystal's structure, and relaxing or resizing it with learned potentials"}, "ground_state": {"method": "r²SCAN", "program": "dft", "energy_above_hull_meV_per_atom": 18, "magnetic_order": "antiferromagnetic"}, "notes_on_the_results": {"notes": ["Spin–orbit coupling is added to the collinear state by second variation. In r²SCAN the spin moments within atomic spheres are Mn ±2.76 μB.", "The easiest direction is a. Spins along [0 1 0.16] cost 0.041 meV per magnetic atom more, and along [0 1 −0.18], the hardest, 0.151. The barrier between the first two is K = 0.078 MJ/m³. The order has less symmetry than the crystal, and this is for the domain whose spins are reversed by the shortest step along b and kept by that along a.", "In meV per magnetic atom, the energy along [0 1 0.16] less that along a is made of +0.0306 from spin–orbit coupling in second variation with smearing, −0.0001 from removing the smearing and +0.0100 from the dipolar fields between the atoms (without a sample's shape). Half the change in each element's spin–orbit energy is La −0.0005, Mn +0.0299, Si +0.0021, N +0.0003. That splits what two elements cause together equally between them, and would add up to the first part if second order were exact.", "Orbital moments are means over a site's atoms, projected on orthogonalised (Löwdin) atomic orbitals, in second variation, and positive where parallel to the atom's spin.", "The dipolar part is summed over the spin density of the run without spin–orbit coupling. It leaves out each atom's field on itself, taking an atom to be all the points that lie nearest to it. With touching spheres as the atoms, it would be +0.0077 meV per magnetic atom, in place of +0.0100.", "In its projected form, r²SCAN sees the spin density only along the direction that is being tested, so a tilt of the spins away from that direction has no exchange field.", "The finest k-mesh has 1,568 points. The directions' energies are summed on it by tetrahedra, which have no smearing but converge more slowly with the k-mesh. The density, the spin and orbital moments and the elements' shares have a Gaussian smearing of 0.1 eV. The PAW data and the cutoff, of 561 eV, are the defaults of the DFT code.", "The remaining notes are on the crystal's structure and ground state.", "In its magnetic order, a distortion strains the crystal by up to 1.4% and shifts atoms by up to 0.09 Å, which is averaged out in the structure that is given.", "The ground state's bands, in r²SCAN, touch or overlap only slightly, and that functional can close a real gap."]}, "run_times": {"this_property": ["r²SCAN single point (20 atoms, 196 k-points, spin-polarised): 55 s on 8 vCPUs (Intel Xeon).", "NumPy and SciPy, dipolar sum over the spin density: 9 s on 8 vCPUs (Intel Xeon).", "r²SCAN single point with force-theorem magnetic anisotropy, continued from the converged state, 2 runs (20 atoms, 196 k-points, spin-polarised): 12 min and 41 min (1,568-point k-mesh for the non-self-consistent bands) on 8 vCPUs (Intel Xeon).", "Together these used 7.2 vCPU-hours."]}}